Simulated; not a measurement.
{"series": "Wet etching by F⁻, with 4 further water molecules: Ge(SiH₃)–SiH₃, with H or OH on the centre", "what_changes": "the number of OH groups on the centre", "about": "These values are gathered from the members' own records, and the series may have further members that aren't given here. A pair of members is compared in the methods that have both. The methods disagree on it if two put it in opposite orders, each by more than any stated margin, and it's otherwise too close to tell if one is within that margin. Signs are counted likewise. A percentage is null where the mean size is within the margin. Agreement between methods doesn't show that they're right.", "quantities": [{"quantity": "the free-energy barrier at 25 °C, in kJ/mol, as the largest rise from the separate reactants, their complex or an intermediate", "methods_and_checks": ["Each cluster is a free molecule, whose name gives the bond that breaks after a dash, or as atoms 1 and 2 of its SMILES, and one step's rate isn't a film's etch rate. The functionals' values are def2-TZVPD single points by PySCF 2.15.1, in SMD water unless another continuum is named, on B3LYP-D4's structures, which a learned potential proposed, and with B3LYP-D4's vibrations. Any CCSD(T) is Psi4 1.11's DLPNO, with MP2's correction to the basis limit and ωB97M-V's solvation. The separate reactants are the cluster alone, and the etchant with its waters, each at 1 mol/L but for water, which is pure. Every method's barrier is along the path whose top is the lowest found by ωB97M-V, though it may start from a minimum beside that path, and every method's highest free energy is on that same path, which needn't be the lowest by the other methods. These calculations missed their check against measurements. ωB97M-V's barriers are 13 kJ/mol (17%) off on average for molecules in water, and order 49 of 53 clearly different pairs rightly, but its differences are about as far off as the measured ones are large. Against films' etch rates it's 27 kJ/mol (30%) off for Si, Ge and their compounds, and 44 (54%) too low for metals' oxides. It orders only 24 of 35 clear pairs of films rightly, and wrongly makes nitride faster than silica in dilute HF, and Ge slower than Si in H₂O₂."], "members": [{"member": "GeH₂(SiH₃)–SiH₃", "note": "Direct.", "ωB97M-V": 184.2, "PBE0-D3(BJ)": 189.8, "r²SCAN-D4": 188.4, "LC-ωPBE-D3(BJ)": 202.4, "ωB97M-V in C-PCM": 176.3}, {"member": "Ge(SiH₃)(OH)₂–SiH₃", "note": "Associative.", "ωB97M-V": 150.1, "PBE0-D3(BJ)": 143.7, "r²SCAN-D4": 131.1, "LC-ωPBE-D3(BJ)": 163.4, "ωB97M-V in C-PCM": 132.6}], "agreement": {"margin": 4.0, "all methods": {"on_each_member's_sign": {"agree": 2, "disagree": 0}, "on_each_pair's_order": {"agree": 1, "disagree": 0}}, "PBE0-D3(BJ) against ωB97M-V": {"on_each_member's_sign": {"agree": 2, "disagree": 0}, "on_each_pair's_order": {"agree": 1, "disagree": 0}, "mean_difference": -0.4, "mean_absolute_difference_as_percent_of_the_mean_size": 3.6, "mean_absolute_difference_in_changes_between_members_as_percent_of_their_mean_size": 35.2}, "r²SCAN-D4 against ωB97M-V": {"on_each_member's_sign": {"agree": 2, "disagree": 0}, "on_each_pair's_order": {"agree": 1, "disagree": 0}, "mean_difference": -7.4, "mean_absolute_difference_as_percent_of_the_mean_size": 6.9, "mean_absolute_difference_in_changes_between_members_as_percent_of_their_mean_size": 68.0}, "LC-ωPBE-D3(BJ) against ωB97M-V": {"on_each_member's_sign": {"agree": 2, "disagree": 0}, "on_each_pair's_order": {"agree": 1, "disagree": 0}, "mean_difference": 15.8, "mean_absolute_difference_as_percent_of_the_mean_size": 9.4, "mean_absolute_difference_in_changes_between_members_as_percent_of_their_mean_size": 14.4}, "ωB97M-V in C-PCM against ωB97M-V": {"on_each_member's_sign": {"agree": 2, "disagree": 0}, "on_each_pair's_order": {"agree": 1, "disagree": 0}, "mean_difference": -12.7, "mean_absolute_difference_as_percent_of_the_mean_size": 7.6, "mean_absolute_difference_in_changes_between_members_as_percent_of_their_mean_size": 28.2}}}, {"quantity": "the path's highest free energy above the separate reactants at 25 °C, in kJ/mol", "methods_and_checks": ["Each cluster is a free molecule, whose name gives the bond that breaks after a dash, or as atoms 1 and 2 of its SMILES, and one step's rate isn't a film's etch rate. The functionals' values are def2-TZVPD single points by PySCF 2.15.1, in SMD water unless another continuum is named, on B3LYP-D4's structures, which a learned potential proposed, and with B3LYP-D4's vibrations. Any CCSD(T) is Psi4 1.11's DLPNO, with MP2's correction to the basis limit and ωB97M-V's solvation. The separate reactants are the cluster alone, and the etchant with its waters, each at 1 mol/L but for water, which is pure. Every method's barrier is along the path whose top is the lowest found by ωB97M-V, though it may start from a minimum beside that path, and every method's highest free energy is on that same path, which needn't be the lowest by the other methods. These calculations missed their check against measurements. ωB97M-V's barriers are 13 kJ/mol (17%) off on average for molecules in water, and order 49 of 53 clearly different pairs rightly, but its differences are about as far off as the measured ones are large. Against films' etch rates it's 27 kJ/mol (30%) off for Si, Ge and their compounds, and 44 (54%) too low for metals' oxides. It orders only 24 of 35 clear pairs of films rightly, and wrongly makes nitride faster than silica in dilute HF, and Ge slower than Si in H₂O₂."], "members": [{"member": "GeH₂(SiH₃)–SiH₃", "ωB97M-V": 184.2, "PBE0-D3(BJ)": 189.8, "r²SCAN-D4": 188.4, "LC-ωPBE-D3(BJ)": 202.4, "ωB97M-V in C-PCM": 176.3}, {"member": "Ge(SiH₃)(OH)₂–SiH₃", "ωB97M-V": 150.1, "PBE0-D3(BJ)": 143.7, "r²SCAN-D4": 131.1, "LC-ωPBE-D3(BJ)": 163.4, "ωB97M-V in C-PCM": 132.6}], "agreement": {"margin": 4.0, "all methods": {"on_each_member's_sign": {"agree": 2, "disagree": 0}, "on_each_pair's_order": {"agree": 1, "disagree": 0}}, "PBE0-D3(BJ) against ωB97M-V": {"on_each_member's_sign": {"agree": 2, "disagree": 0}, "on_each_pair's_order": {"agree": 1, "disagree": 0}, "mean_difference": -0.4, "mean_absolute_difference_as_percent_of_the_mean_size": 3.6, "mean_absolute_difference_in_changes_between_members_as_percent_of_their_mean_size": 35.2}, "r²SCAN-D4 against ωB97M-V": {"on_each_member's_sign": {"agree": 2, "disagree": 0}, "on_each_pair's_order": {"agree": 1, "disagree": 0}, "mean_difference": -7.4, "mean_absolute_difference_as_percent_of_the_mean_size": 6.9, "mean_absolute_difference_in_changes_between_members_as_percent_of_their_mean_size": 68.0}, "LC-ωPBE-D3(BJ) against ωB97M-V": {"on_each_member's_sign": {"agree": 2, "disagree": 0}, "on_each_pair's_order": {"agree": 1, "disagree": 0}, "mean_difference": 15.8, "mean_absolute_difference_as_percent_of_the_mean_size": 9.4, "mean_absolute_difference_in_changes_between_members_as_percent_of_their_mean_size": 14.4}, "ωB97M-V in C-PCM against ωB97M-V": {"on_each_member's_sign": {"agree": 2, "disagree": 0}, "on_each_pair's_order": {"agree": 1, "disagree": 0}, "mean_difference": -12.7, "mean_absolute_difference_as_percent_of_the_mean_size": 7.6, "mean_absolute_difference_in_changes_between_members_as_percent_of_their_mean_size": 28.2}}}]}